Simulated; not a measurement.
{"material": "C2/c Y₂SiO₅(11-1) on P6₃/m LaBr₃(10-10)", "family": "junctions of semiconductors and insulators", "design": {"substrate": "LaBr3", "film": "Y2SiO5", "fit": 1}, "method": "One abrupt interface between two stoichiometric slabs in vacuum, at 0 K, with the film strained to the substrate. Indices are on the axes of each space group's standard setting. Each crystal was relaxed beforehand in r²SCAN+rVV10 in VASP. The learned potential PET-MAD ranked its faces and endings, and with D3 chose the arrangement, and but for magnetic metals and some other magnets set the film's thinning and inner displacements and each slab's far face, which DFT holds as they are. r²SCAN+rVV10 in our DFT code (PAW, 480 eV, dipole correction) relaxed up to 6 Å on each side of the interface, and the same atoms of each slab alone, for up to three pairs of endings. The values are those of the pair with the highest work of separation less the cost of its two cuts, which is the potential's less what the bare slabs gain in DFT. Band edges are those of the unstrained bulk crystals in HSE06, plus any spin–orbit shift from r²SCAN in VASP, lined up by the atoms' potentials in each slab's middle, and followed to the interface along any field there.", "check_against_measurements": {"summary": "The valence offsets were compared with published measurements on 103 pairs, whatever face was measured, and the conduction offsets on 40, many of them derived from measured gaps. They were 0.91 and 0.93 eV off (root mean square). Half of the valence offsets were within 0.38 eV, but 19 missed by over 1 eV, and the worst by 3.9 eV. Sorted afterwards, those with a face that is said to be made neutral by a partly filled plane, or with a warning of a field, did no better than predicting no change, and those with a gap of over 6 eV were about 1.2 eV off. The work and the dipole are unchecked. About a fifth of the library was added after this comparison: most of its magnets, ordered alloys and semimetals, every crystal of over 24 atoms, and those with Pr, Nd or a noble gas.", "properties": {"valence offset": {"bar": "missed, with a mean error in a change of 0.92 eV, against a bar of 0.35 and 1.76 for predicting no change", "least_change_taken_as_resolved": "0.95 eV"}, "conduction offset": {"bar": "missed, with a mean error in a change of 0.70 eV, against a bar of 0.35 and 1.42 for predicting no change", "least_change_taken_as_resolved": "0.95 eV"}}}, "known_limit": "Our DFT code often warns that a k-mesh, which is shifted off Γ, lacks the crystal's symmetry. For 107 bulk crystals with that warning, the HSE06 gaps were within 0.1 eV of VASP's. Its effect on the slabs is untested.", "warnings": ["Only those faces of Y₂SiO₅ that have small cells were tried, so it may have one of lower energy.", "Nothing tests how far the two crystals would react in time, or whether this interface could be grown. Other faces, endings or oxygen contents can give very different values."], "caution": "Some of these results are doubtful; see the notes after them.", "substrate": {"formula": "LaBr3", "space_group": "P6_3/m", "lattice_lengths_A": [7.973, 7.973, 4.515], "face": "(10-10)", "cells_in_the_ending": 1, "outer_planes_before_relaxing": "Br, LaBr at 1.6 Å, Br at 2.1 Å", "on_the_relaxed_bare_face": "each element's outermost atom lies at a depth of 0.0 Å for Br and 1.8 Å for La", "hse06_gap_eV": 4.4, "r2scan_rvv10_gap_without_spin_orbit_coupling_eV": 3.61, "spin_orbit_coupling_included": true, "bare_ionisation_energy_eV": 7.63, "bare_electron_affinity_eV": 3.23}, "film": {"formula": "Y2SiO5", "space_group": "C2/c", "lattice_lengths_A": [14.412, 6.704, 10.377], "face": "(11-1)", "cells_in_the_ending": 1, "outer_planes_before_relaxing": "YO₂, YSiO₃ at 0.9 Å, Y₂O at 1.6 Å, O₂ at 2.1 Å (the cut goes through a plane of YO₃, and leaves it partly filled, with YO₂)", "on_the_relaxed_bare_face": "each element's outermost atom lies at a depth of 0.0 Å for O, 0.4 Å for Y and 1.1 Å for Si", "note": "The lattice lengths are the unstrained crystal's, and the bare levels the strained film's.", "hse06_gap_eV": 6.56, "r2scan_rvv10_gap_without_spin_orbit_coupling_eV": 5.42, "spin_orbit_coupling_included": true, "bare_ionisation_energy_eV": 6.91, "bare_electron_affinity_eV": 0.35}, "fit": "2 cells of Y₂SiO₅(11-1) on 4 of LaBr₃(10-10), with [112] along [1-213], in 144.0 Å² and 352 atoms; the film is strained by −1.1% and −4.0% in the plane and +2.0% along its normal", "values": {"valence_offset_eV": -0.57, "conduction_offset_eV": 1.59, "work_of_separation_J_per_m2": 0.65, "shortest_distance_across_A": 2.14, "interface_dipole_eV": -1.29, "alignment": "straddling (type I), with the lower conduction edge in LaBr₃ and the higher valence edge in LaBr₃"}, "standard_errors": {}, "definitions": {"valence_offset_eV": "The film's valence edge less the substrate's.", "conduction_offset_eV": "The film's conduction edge less the substrate's.", "work_of_separation_J_per_m2": "The energy to part the interface into two relaxed slabs, with the film still strained.", "shortest_distance_across_A": "The shortest distance between an atom of the substrate and one of the film.", "interface_dipole_eV": "How far joining raises the film's levels against the substrate's, from where a common vacuum level puts them."}, "search": ["the learned potential PET-MAD, with D3's dispersion, relaxed 32 placings, and has a work of separation of 0.74 J/m² for this one", "LaBr₃ ends, before relaxing and in one cell of its face, in Br, LaBr at 1.6 Å, Br at 2.1 Å", "Y₂SiO₅ ends, before relaxing and in one cell of its face, in YO₂, YSiO₃ at 0.9 Å, Y₂O at 1.6 Å, O₂ at 2.1 Å (the cut goes through a plane of YO₃, and leaves it partly filled, with YO₂)"], "other_endings": [], "bonding": "shortest distance across 2.14 Å (O–La, the film's atom first); contacts within 1.17 times their covalent radii and 0.7 Å of both atoms' shortest: O–La 1.4 per nm² at 2.14–2.28 Å, Y–Br 4.2 per nm² at 2.83–3.10 Å", "structure": {"cell_A": [[4.515, 7.973, 0.0], [-13.545, 7.973, 0.0], [0.0, 0.0, 57.6]], "symbols": "Br Br La Br Br La Br Br Br Br La Br Br La Br Br Br Br La Br Br La Br Br Br Br La Br Br La Br Br Br Br La Br Br La Br Br Br Br La Br Br La Br Br Br Br La Br Br La Br Br Br Br La Br Br La Br Br Br Br La Br Br La Br Br Br Br La Br Br La Br Br Br Br La Br Br La Br Br Br Br La Br Br La Br Br O O Y O O Y O Si O Y Y O O O Si O O Si O O O Y Y O Si O Y O O Y O O O O Y O O Y O Si O Y Y O O O Si O O Si O O O Y Y O Si O Y O O Y O O O O Y O O Y O Si O Y Y O O O Si O O Si O O O Y Y O Si O Y O O Y O O O O Y O O Y O Si O Y Y O O O Si O O Si O O O Y Y O Si O Y O O Y O O O O Y O O Y O Si O Y Y O O O Si O O Si O O O Y Y O Si O Y O O Y O O O O Y O O Y O Si O Y Y O O O Si O O Si O O O Y Y O Si O Y O O Y O O O O Y O O Y O Si O Y Y O O O Si O O Si O O O Y Y O Si O Y O O Y O O O O Y O O Y O Si O Y Y O O O Si O O Si O O O Y Y O Si O Y O O Y O O", "substrate_atoms": 96, "positions_from_the_learned_potential_A": [[-7.9, 12.91, 7.14], [-7.9, 9.8, 8.61], [-5.64, 11.98, 8.92], [-10.15, 7.08, 9.22], [-7.9, 12.79, 10.88], [-12.42, 7.95, 11.16], [-5.65, 10.04, 11.4], [-10.16, 6.71, 12.86], [-7.9, 9.23, 14.06], [-7.9, 13.84, 15.52], [-5.64, 7.97, 15.76], [-5.64, 11.11, 16.12], [-7.9, 8.82, 17.71], [-7.9, 11.96, 18.06], [-10.16, 6.09, 18.3], [-5.64, 10.7, 19.77], [-7.9, 13.22, 20.96], [-7.74, 9.88, 22.56], [-5.68, 11.97, 22.63], [-9.9, 7.0, 23.3], [-7.93, 12.81, 24.66], [-12.47, 8.0, 24.56], [-6.14, 9.62, 26.16], [-11.05, 7.27, 26.98], [-7.9, 4.94, 7.14], [-3.38, 9.8, 8.61], [-5.64, 4.0, 8.92], [-5.64, 7.08, 9.22], [-7.9, 4.82, 10.88], [-7.9, 7.95, 11.16], [-1.13, 10.04, 11.4], [-5.64, 6.71, 12.86], [-3.39, 9.23, 14.06], [-7.9, 5.86, 15.52], [-1.13, 7.97, 15.76], [-1.13, 11.11, 16.12], [-3.39, 8.82, 17.71], [-3.39, 11.96, 18.06], [-5.64, 6.09, 18.3], [-1.13, 10.7, 19.77], [-7.9, 5.25, 20.96], [-3.48, 9.86, 22.75], [-5.7, 4.03, 22.69], [-5.97, 6.93, 23.61], [-3.74, 12.36, 25.12], [-8.12, 7.25, 26.0], [-0.97, 9.96, 25.45], [-5.37, 6.08, 27.06], [1.13, 4.94, 7.14], [-12.42, 9.8, 8.61], [-10.16, 11.98, 8.92], [3.39, 7.08, 9.22], [1.13, 4.82, 10.88], [1.13, 7.95, 11.16], [-10.16, 10.04, 11.4], [3.39, 6.71, 12.86], [-12.42, 9.23, 14.06], [1.13, 5.86, 15.52], [-10.16, 7.97, 15.76], [-10.16, 11.11, 16.12], [-12.42, 8.82, 17.71], [1.13, 3.99, 18.06], [3.39, 6.09, 18.3], [-10.16, 10.7, 19.77], [1.13, 5.25, 20.96], [-12.36, 9.79, 22.2], [-10.06, 11.79, 22.63], [3.41, 7.09, 22.7], [1.25, 4.72, 24.41], [1.19, 7.87, 24.51], [-10.21, 9.97, 25.19], [3.2, 6.89, 26.46], [-3.39, 4.94, 7.14], [1.13, 9.8, 8.61], [-1.12, 4.0, 8.92], [-1.12, 7.08, 9.22], [-3.39, 4.82, 10.88], [-3.39, 7.95, 11.16], [-1.13, 2.07, 11.4], [-1.13, 6.71, 12.86], [1.13, 9.23, 14.06], [-3.39, 5.86, 15.52], [3.39, 7.97, 15.76], [-1.13, 3.14, 16.12], [1.13, 8.82, 17.71], [-3.39, 3.99, 18.06], [-1.13, 6.09, 18.3], [-1.13, 2.73, 19.77], [-3.39, 5.25, 20.96], [1.03, 9.89, 22.32], [-1.11, 4.0, 22.57], [-1.26, 7.12, 23.01], [-3.34, 4.72, 24.56], [-3.45, 7.73, 25.51], [-1.11, 2.06, 25.04], [-0.65, 6.49, 26.42], [-0.52, 4.61, 50.46], [-0.64, 9.81, 50.2], [-1.11, 2.62, 50.08], [-2.58, 8.04, 49.21], [-0.26, 7.14, 49.59], [-2.27, 5.83, 49.51], [-0.49, 0.53, 49.52], [-1.02, 8.54, 49.31], [-2.72, 3.59, 49.18], [0.82, 5.4, 48.84], [-4.85, 3.37, 48.7], [-11.21, 9.68, 48.62], [0.04, 3.03, 48.28], [2.56, 6.58, 48.27], [3.35, 7.97, 48.15], [-0.73, 9.1, 47.77], [-1.22, 5.42, 47.64], [1.49, 2.64, 47.61], [2.04, 4.13, 47.35], [-8.92, 15.48, 47.2], [2.46, 9.1, 47.39], [-1.69, 3.27, 46.76], [-9.63, 13.2, 46.84], [-3.84, 3.27, 46.59], [-1.2, 6.14, 46.16], [-12.34, 10.01, 46.13], [0.61, 9.03, 45.96], [-2.46, 7.09, 45.95], [0.24, 6.85, 46.02], [-12.29, 7.93, 45.32], [-1.12, 4.85, 45.17], [-1.25, 9.74, 45.05], [2.82, 5.3, 44.83], [-1.83, 2.27, 44.66], [-11.04, 11.08, 44.56], [1.32, 8.22, 43.89], [4.0, 7.97, 43.94], [0.95, 6.05, 43.98], [-4.13, 4.98, 43.83], [2.75, 8.95, 43.67], [0.89, 3.89, 43.32], [-9.18, 13.82, 43.14], [-1.28, 3.85, 43.07], [-0.93, 6.06, 42.73], [-9.93, 11.51, 42.63], [-5.15, 3.04, 42.42], [-4.46, 4.49, 42.32], [-1.73, 1.62, 42.17], [2.29, 6.02, 42.03], [-1.75, 7.14, 41.88], [-1.06, 8.58, 41.77], [-3.05, 4.11, 41.57], [-12.06, 9.55, 41.46], [1.84, 3.79, 41.13], [0.71, 9.77, 41.05], [-0.33, 3.75, 40.87], [2.33, 6.67, 40.52], [-2.09, 6.65, 40.36], [-0.39, 1.59, 40.21], [1.08, 7.64, 40.25], [3.76, 7.39, 40.3], [-1.95, 4.53, 39.64], [2.39, 5.37, 39.53], [-2.26, 2.34, 39.37], [-0.4, 9.85, 39.12], [-11.81, 10.8, 38.96], [-0.71, 7.66, 38.86], [0.36, 0.81, 38.19], [-3.73, 4.55, 38.24], [-9.04, 14.58, 38.28], [-0.57, 5.54, 38.13], [-11.75, 9.51, 37.97], [-2.33, 8.44, 37.62], [-3.36, 2.42, 37.44], [2.28, 4.41, 37.37], [2.63, 6.63, 37.03], [0.4, 8.08, 36.92], [-1.59, 3.6, 36.72], [-0.9, 5.05, 36.62], [-11.71, 10.16, 36.46], [-0.93, 10.57, 36.33], [1.81, 7.7, 36.18], [2.5, 9.15, 36.07], [0.51, 4.67, 35.87], [-1.73, 6.12, 35.76], [-1.38, 8.34, 35.43], [-0.25, 2.36, 35.35], [-10.31, 12.29, 35.17], [-5.4, 3.24, 34.82], [1.47, 7.21, 34.66], [-3.6, 6.14, 34.51], [0.13, 0.23, 34.55], [-3.97, 3.97, 34.6], [1.61, 5.09, 33.94], [-0.83, 9.92, 33.83], [1.3, 2.9, 33.67], [-1.42, 2.46, 33.45], [-1.55, 7.35, 33.32], [2.85, 8.25, 33.16], [-2.88, 5.3, 32.55], [-0.17, 5.15, 32.49], [-3.29, 3.15, 32.54], [3.0, 6.13, 32.43], [-1.48, 6.06, 32.32], [1.16, 8.9, 31.87], [0.18, 3.0, 31.62], [-1.01, 8.91, 31.7], [-5.15, 3.07, 31.12], [-0.53, 0.78, 31.33], [2.1, 4.05, 31.17], [2.7, 5.53, 30.95], [-1.5, 6.79, 30.85], [-2.03, 3.14, 30.72], [-12.81, 8.21, 30.4], [-11.97, 9.57, 30.2], [-9.43, 13.1, 30.24], [1.83, 6.51, 30.0], [2.16, 8.84, 29.76], [-10.18, 10.73, 29.7], [-0.04, 8.54, 29.23], [-1.72, 3.72, 29.19], [-9.06, 15.62, 29.1], [-0.18, 6.25, 29.17], [-2.35, 5.2, 28.86], [-0.12, 4.06, 29.38], [-1.6, 9.72, 28.31], [-2.15, 2.47, 28.28], [-3.04, 8.22, 27.59], [-7.29, 8.59, 50.46], [-7.41, 13.8, 50.2], [-7.88, 6.61, 50.08], [-9.36, 12.03, 49.21], [-7.03, 11.12, 49.59], [-9.05, 9.82, 49.51], [-7.26, 4.52, 49.52], [-7.79, 12.52, 49.31], [-9.49, 7.57, 49.18], [-5.95, 9.38, 48.84], [-11.63, 7.36, 48.7], [-4.44, 5.69, 48.62], [-6.74, 7.02, 48.28], [-4.21, 10.57, 48.27], [-3.42, 11.96, 48.15], [-7.5, 13.09, 47.77], [-8.0, 9.4, 47.64], [-5.28, 6.63, 47.61], [-4.73, 8.12, 47.35], [-2.15, 11.49, 47.2], [-4.31, 13.09, 47.39], [-8.46, 7.25, 46.76], [-2.86, 9.22, 46.84], [-10.61, 7.25, 46.59], [-7.97, 10.13, 46.16], [-5.57, 6.02, 46.13], [-6.17, 13.01, 45.96], [-9.24, 11.07, 45.95], [-6.53, 10.84, 46.02], [-5.51, 3.95, 45.32], [-7.89, 8.83, 45.17], [-8.02, 13.73, 45.05], [-3.96, 9.29, 44.83], [-8.6, 6.26, 44.66], [-4.27, 7.1, 44.56], [-5.45, 12.21, 43.89], [-2.78, 11.96, 43.94], [-5.83, 10.04, 43.98], [-10.9, 8.97, 43.83], [-4.02, 12.93, 43.67], [-5.89, 7.88, 43.32], [-2.41, 9.83, 43.14], [-8.05, 7.84, 43.07], [-7.7, 10.05, 42.73], [-3.16, 7.52, 42.63], [-11.93, 7.03, 42.42], [-11.23, 8.48, 42.32], [-8.5, 5.61, 42.17], [-4.49, 10.01, 42.03], [-8.53, 11.12, 41.88], [-7.83, 12.57, 41.77], [-9.82, 8.1, 41.57], [-5.29, 5.56, 41.46], [-4.94, 7.78, 41.13], [-6.06, 13.76, 41.05], [-7.1, 7.74, 40.87], [-4.45, 10.65, 40.52], [-8.86, 10.64, 40.36], [-7.16, 5.58, 40.21], [-5.69, 11.63, 40.25], [-3.02, 11.38, 40.3], [-8.72, 8.52, 39.64], [-4.39, 9.36, 39.53], [-9.03, 6.33, 39.37], [-7.17, 13.84, 39.12], [-5.04, 6.82, 38.96], [-7.48, 11.64, 38.86], [-6.41, 4.8, 38.19], [-10.5, 8.53, 38.24], [-2.27, 10.6, 38.28], [-7.34, 9.53, 38.13], [-4.98, 5.52, 37.97], [-9.1, 12.42, 37.62], [-10.13, 6.41, 37.44], [-4.49, 8.4, 37.37], [-4.14, 10.61, 37.03], [-6.37, 12.07, 36.92], [-8.37, 7.59, 36.72], [-7.67, 9.04, 36.62], [-4.94, 6.17, 36.46], [-7.7, 14.55, 36.33], [-4.97, 11.68, 36.18], [-4.27, 13.13, 36.07], [-6.26, 8.66, 35.87], [-8.5, 10.11, 35.76], [-8.15, 12.33, 35.43], [-7.02, 6.35, 35.35], [-3.54, 8.3, 35.17], [-12.17, 7.23, 34.82], [-5.3, 11.2, 34.66], [-10.37, 10.13, 34.51], [-6.65, 4.22, 34.55], [-10.74, 7.95, 34.6], [-5.16, 9.08, 33.94], [-7.6, 13.91, 33.83], [-5.47, 6.89, 33.67], [-8.17, 6.44, 33.44], [-8.3, 11.33, 33.32], [-3.91, 12.23, 33.17], [-9.65, 9.32, 32.45], [-6.96, 9.07, 32.59], [-10.04, 7.15, 32.54], [-3.8, 10.14, 32.38], [-8.2, 10.04, 32.32], [-5.56, 12.91, 31.87], [-6.53, 6.97, 31.69], [-7.72, 12.9, 31.71], [-11.93, 7.1, 31.2], [-7.29, 4.71, 31.3], [-4.64, 8.06, 31.18], [-4.1, 9.55, 30.89], [-8.14, 10.73, 30.84], [-8.76, 7.03, 30.66], [-6.0, 4.23, 30.39], [-5.16, 5.61, 30.33], [-2.69, 9.17, 30.15], [-4.96, 10.55, 29.94], [-4.56, 12.8, 29.77], [-3.65, 6.89, 29.44], [-6.66, 12.65, 29.24], [-8.26, 7.7, 29.26], [-2.17, 11.72, 29.0], [-7.05, 10.43, 28.87], [-9.03, 9.01, 28.75], [-6.75, 8.2, 29.53], [-8.42, 13.57, 28.32], [-8.38, 6.47, 28.18], [-8.91, 11.53, 28.12]], "relaxed_positions_A": [[-7.9, 12.91, 7.14], [-7.9, 9.8, 8.61], [-5.64, 11.98, 8.92], [-10.15, 7.08, 9.22], [-7.9, 12.79, 10.88], [-12.42, 7.95, 11.16], [-5.65, 10.04, 11.4], [-10.16, 6.71, 12.86], [-7.9, 9.23, 14.06], [-7.9, 13.84, 15.52], [-5.64, 7.97, 15.76], [-5.64, 11.11, 16.12], [-7.9, 8.82, 17.71], [-7.9, 11.96, 18.06], [-10.16, 6.09, 18.3], [-5.64, 10.7, 19.77], [-7.9, 13.22, 20.96], [-7.74, 9.89, 22.53], [-5.67, 11.99, 22.65], [-9.92, 7.02, 23.28], [-7.92, 12.81, 24.65], [-12.48, 8.0, 24.59], [-6.11, 9.64, 26.16], [-11.04, 7.25, 26.98], [-7.9, 4.94, 7.14], [-3.38, 9.8, 8.61], [-5.64, 4.0, 8.92], [-5.64, 7.08, 9.22], [-7.9, 4.82, 10.88], [-7.9, 7.95, 11.16], [-1.13, 10.04, 11.4], [-5.64, 6.71, 12.86], [-3.39, 9.23, 14.06], [-7.9, 5.86, 15.52], [-1.13, 7.97, 15.76], [-1.13, 11.11, 16.12], [-3.39, 8.82, 17.71], [-3.39, 11.96, 18.06], [-5.64, 6.09, 18.3], [-1.13, 10.7, 19.77], [-7.9, 5.25, 20.96], [-3.5, 9.86, 22.73], [-5.7, 4.03, 22.76], [-5.95, 6.93, 23.58], [-3.71, 12.39, 25.07], [-8.1, 7.27, 26.06], [-0.97, 9.98, 25.45], [-5.39, 6.07, 27.07], [1.13, 4.94, 7.14], [-12.42, 9.8, 8.61], [-10.16, 11.98, 8.92], [3.39, 7.08, 9.22], [1.13, 4.82, 10.88], [1.13, 7.95, 11.16], [-10.16, 10.04, 11.4], [3.39, 6.71, 12.86], [-12.42, 9.23, 14.06], [1.13, 5.86, 15.52], [-10.16, 7.97, 15.76], [-10.16, 11.11, 16.12], [-12.42, 8.82, 17.71], [1.13, 3.99, 18.06], [3.39, 6.09, 18.3], [-10.16, 10.7, 19.77], [1.13, 5.25, 20.96], [-12.37, 9.78, 22.2], [-10.06, 11.79, 22.65], [3.4, 7.09, 22.71], [1.24, 4.71, 24.43], [1.18, 7.86, 24.55], [-10.2, 9.98, 25.19], [3.19, 6.87, 26.47], [-3.39, 4.94, 7.14], [1.13, 9.8, 8.61], [-1.12, 4.0, 8.92], [-1.12, 7.08, 9.22], [-3.39, 4.82, 10.88], [-3.39, 7.95, 11.16], [-1.13, 2.07, 11.4], [-1.13, 6.71, 12.86], [1.13, 9.23, 14.06], [-3.39, 5.86, 15.52], [3.39, 7.97, 15.76], [-1.13, 3.14, 16.12], [1.13, 8.82, 17.71], [-3.39, 3.99, 18.06], [-1.13, 6.09, 18.3], [-1.13, 2.73, 19.77], [-3.39, 5.25, 20.96], [1.03, 9.88, 22.32], [-1.11, 3.99, 22.61], [-1.24, 7.11, 23.0], [-3.33, 4.71, 24.58], [-3.45, 7.74, 25.57], [-1.11, 2.07, 25.08], [-0.66, 6.49, 26.44], [-0.52, 4.61, 50.48], [-0.64, 9.81, 50.23], [-1.11, 2.62, 50.1], [-2.59, 8.04, 49.23], [-0.26, 7.14, 49.62], [-2.28, 5.83, 49.53], [-0.49, 0.53, 49.55], [-1.03, 8.54, 49.33], [-2.72, 3.58, 49.2], [0.82, 5.39, 48.86], [-4.86, 3.37, 48.72], [-11.21, 9.68, 48.64], [0.03, 3.03, 48.3], [2.56, 6.58, 48.3], [3.35, 7.97, 48.17], [-0.73, 9.1, 47.79], [-1.23, 5.42, 47.66], [1.49, 2.64, 47.63], [2.04, 4.13, 47.37], [-8.93, 15.48, 47.22], [2.46, 9.1, 47.41], [-1.69, 3.27, 46.78], [-9.64, 13.2, 46.86], [-3.84, 3.27, 46.61], [-1.2, 6.14, 46.18], [-12.35, 10.01, 46.15], [0.6, 9.03, 45.99], [-2.47, 7.09, 45.97], [0.24, 6.85, 46.04], [-12.29, 7.93, 45.34], [-1.12, 4.85, 45.19], [-1.26, 9.74, 45.07], [2.81, 5.3, 44.85], [-1.83, 2.27, 44.69], [-11.04, 11.08, 44.58], [1.32, 8.22, 43.91], [3.99, 7.97, 43.96], [0.94, 6.05, 44.0], [-4.13, 4.98, 43.86], [2.75, 8.95, 43.7], [0.88, 3.89, 43.35], [-9.18, 13.82, 43.17], [-1.28, 3.85, 43.09], [-0.93, 6.06, 42.75], [-9.94, 11.51, 42.65], [-5.16, 3.04, 42.45], [-4.46, 4.49, 42.34], [-1.73, 1.62, 42.19], [2.28, 6.02, 42.05], [-1.76, 7.14, 41.9], [-1.06, 8.58, 41.79], [-3.06, 4.11, 41.59], [-12.06, 9.55, 41.48], [1.83, 3.79, 41.15], [0.71, 9.77, 41.07], [-0.33, 3.75, 40.89], [2.32, 6.67, 40.54], [-2.09, 6.65, 40.38], [-0.39, 1.59, 40.24], [1.08, 7.64, 40.27], [3.75, 7.39, 40.33], [-1.95, 4.53, 39.66], [2.38, 5.37, 39.55], [-2.26, 2.34, 39.39], [-0.4, 9.85, 39.15], [-11.81, 10.8, 38.99], [-0.71, 7.66, 38.88], [0.36, 0.81, 38.21], [-3.73, 4.55, 38.26], [-9.04, 14.58, 38.3], [-0.57, 5.54, 38.16], [-11.75, 9.51, 37.99], [-2.33, 8.44, 37.64], [-3.36, 2.42, 37.47], [2.28, 4.41, 37.39], [2.63, 6.63, 37.05], [0.4, 8.08, 36.95], [-1.6, 3.6, 36.74], [-0.9, 5.05, 36.64], [-11.72, 10.16, 36.49], [-0.93, 10.57, 36.35], [1.8, 7.7, 36.2], [2.5, 9.14, 36.09], [0.5, 4.67, 35.89], [-1.73, 6.12, 35.78], [-1.38, 8.34, 35.45], [-0.25, 2.36, 35.37], [-10.31, 12.29, 35.19], [-5.4, 3.24, 34.84], [1.47, 7.21, 34.68], [-3.6, 6.14, 34.54], [0.12, 0.23, 34.57], [-3.97, 3.97, 34.63], [1.61, 5.09, 33.96], [-0.83, 9.92, 33.85], [1.3, 2.9, 33.69], [-1.42, 2.46, 33.46], [-1.55, 7.34, 33.35], [2.84, 8.25, 33.2], [-2.88, 5.3, 32.55], [-0.17, 5.15, 32.49], [-3.29, 3.15, 32.57], [3.01, 6.14, 32.45], [-1.49, 6.06, 32.34], [1.15, 8.9, 31.89], [0.18, 2.99, 31.66], [-1.03, 8.92, 31.75], [-5.13, 3.06, 31.1], [-0.52, 0.78, 31.35], [2.09, 4.06, 31.19], [2.71, 5.53, 30.98], [-1.51, 6.81, 30.87], [-2.02, 3.13, 30.73], [-12.81, 8.21, 30.41], [-11.96, 9.57, 30.23], [-9.42, 13.1, 30.27], [1.84, 6.52, 30.02], [2.16, 8.85, 29.79], [-10.18, 10.73, 29.73], [-0.03, 8.53, 29.23], [-1.72, 3.72, 29.21], [-9.06, 15.63, 29.11], [-0.18, 6.24, 29.22], [-2.35, 5.2, 28.89], [-0.11, 4.06, 29.38], [-1.58, 9.73, 28.37], [-2.17, 2.47, 28.31], [-3.02, 8.22, 27.61], [-7.3, 8.59, 50.48], [-7.41, 13.8, 50.23], [-7.88, 6.61, 50.1], [-9.36, 12.03, 49.23], [-7.03, 11.12, 49.62], [-9.05, 9.82, 49.53], [-7.26, 4.52, 49.55], [-7.8, 12.52, 49.33], [-9.5, 7.57, 49.2], [-5.96, 9.38, 48.86], [-11.63, 7.36, 48.72], [-4.44, 5.69, 48.64], [-6.74, 7.02, 48.3], [-4.22, 10.56, 48.3], [-3.42, 11.96, 48.17], [-7.5, 13.09, 47.79], [-8.0, 9.4, 47.66], [-5.29, 6.63, 47.63], [-4.73, 8.12, 47.37], [-2.15, 11.49, 47.22], [-4.31, 13.09, 47.41], [-8.46, 7.25, 46.78], [-2.86, 9.22, 46.86], [-10.62, 7.25, 46.61], [-7.97, 10.13, 46.18], [-5.57, 6.02, 46.15], [-6.17, 13.01, 45.99], [-9.24, 11.07, 45.97], [-6.53, 10.83, 46.04], [-5.52, 3.95, 45.34], [-7.9, 8.83, 45.19], [-8.03, 13.73, 45.07], [-3.96, 9.29, 44.85], [-8.6, 6.26, 44.69], [-4.27, 7.1, 44.58], [-5.46, 12.21, 43.91], [-2.78, 11.96, 43.96], [-5.83, 10.04, 44.0], [-10.9, 8.97, 43.86], [-4.03, 12.93, 43.7], [-5.89, 7.87, 43.35], [-2.41, 9.83, 43.17], [-8.05, 7.84, 43.09], [-7.7, 10.05, 42.75], [-3.16, 7.52, 42.65], [-11.93, 7.03, 42.45], [-11.24, 8.48, 42.34], [-8.5, 5.61, 42.19], [-4.49, 10.01, 42.05], [-8.53, 11.12, 41.9], [-7.83, 12.57, 41.79], [-9.83, 8.1, 41.59], [-5.29, 5.56, 41.48], [-4.94, 7.78, 41.15], [-6.07, 13.76, 41.07], [-7.1, 7.74, 40.89], [-4.45, 10.65, 40.54], [-8.86, 10.64, 40.38], [-7.16, 5.58, 40.24], [-5.7, 11.63, 40.27], [-3.02, 11.38, 40.33], [-8.72, 8.52, 39.66], [-4.39, 9.36, 39.55], [-9.03, 6.33, 39.39], [-7.17, 13.84, 39.15], [-5.04, 6.82, 38.99], [-7.48, 11.64, 38.88], [-6.41, 4.8, 38.21], [-10.51, 8.53, 38.26], [-2.27, 10.6, 38.3], [-7.34, 9.53, 38.16], [-4.98, 5.52, 37.99], [-9.1, 12.42, 37.64], [-10.14, 6.41, 37.47], [-4.49, 8.4, 37.39], [-4.14, 10.61, 37.05], [-6.38, 12.07, 36.95], [-8.37, 7.59, 36.74], [-7.68, 9.04, 36.64], [-4.94, 6.17, 36.49], [-7.7, 14.55, 36.35], [-4.97, 11.68, 36.2], [-4.27, 13.13, 36.09], [-6.27, 8.66, 35.89], [-8.5, 10.11, 35.78], [-8.15, 12.33, 35.45], [-7.02, 6.35, 35.37], [-3.54, 8.3, 35.19], [-12.18, 7.23, 34.84], [-5.3, 11.2, 34.68], [-10.38, 10.13, 34.54], [-6.65, 4.22, 34.57], [-10.75, 7.95, 34.63], [-5.16, 9.08, 33.96], [-7.6, 13.91, 33.85], [-5.47, 6.89, 33.69], [-8.18, 6.44, 33.45], [-8.3, 11.32, 33.34], [-3.92, 12.23, 33.21], [-9.66, 9.33, 32.45], [-6.97, 9.07, 32.6], [-10.04, 7.16, 32.56], [-3.78, 10.15, 32.4], [-8.21, 10.04, 32.34], [-5.57, 12.92, 31.89], [-6.54, 6.97, 31.72], [-7.74, 12.92, 31.76], [-11.92, 7.09, 31.2], [-7.27, 4.71, 31.35], [-4.65, 8.06, 31.21], [-4.1, 9.55, 30.92], [-8.12, 10.74, 30.86], [-8.74, 7.02, 30.66], [-6.0, 4.24, 30.4], [-5.17, 5.61, 30.33], [-2.69, 9.16, 30.17], [-4.96, 10.55, 29.98], [-4.56, 12.79, 29.82], [-3.64, 6.89, 29.49], [-6.64, 12.66, 29.23], [-8.24, 7.71, 29.27], [-2.2, 11.73, 29.02], [-7.05, 10.44, 28.9], [-9.02, 9.01, 28.76], [-6.73, 8.21, 29.52], [-8.41, 13.57, 28.37], [-8.37, 6.48, 28.17], [-8.91, 11.54, 28.15]], "largest_force_eV_per_A": 0.077}, "notes_on_the_results": {"warnings": ["In the slab of Y₂SiO₅, the elements' potentials have shifted from the bulk's by amounts that differ by 0.29 eV, and their mean places its edges.", "Y₂SiO₅'s bare levels, and so the dipole, are those of its partly filled plane, and may be far from a real surface's. So may the line-up, where the crystals hardly bond.", "The joined cell has rearranged, moving an atom of La in LaBr₃ by 1.3 Å and an atom of O in Y₂SiO₅ by 1.4 Å, and another search could end elsewhere."]}, "run_times": ["structure search with the learned potential PET-MAD and D3 (352 atoms): 1,335 s on 16 vCPUs (AMD EPYC).", "r²SCAN+rVV10 potentials and edges of a bulk crystal in our DFT code, 2 runs (8 to 32 atoms): 8 to 22 s each on 16 vCPUs (AMD EPYC, Intel Xeon).", "HSE06 band edges of a bulk crystal in our DFT code (8 atoms): 10 s on 16 vCPUs (AMD EPYC).", "HSE06 band edges of a bulk crystal in our DFT code (32 atoms): 7 s on 60 vCPUs (AMD EPYC).", "r²SCAN+rVV10 relaxation of a slab in our DFT code, 3 runs (96 to 352 atoms): 58 to 2,697 s each on 16 vCPUs (Intel Xeon).", "r²SCAN+rVV10 single point of a slab in our DFT code, 3 runs (96 to 352 atoms): 42 to 612 s each on 16 vCPUs (Intel Xeon)."]}